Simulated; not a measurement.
{"material": "P4/mmm PdHg(110) on P2₁ Te₂O₅(001)", "family": "metals on semiconductors and insulators", "design": {"substrate": "Te2O5", "film": "PdHg", "fit": 1}, "method": "One abrupt interface between two stoichiometric slabs in vacuum, at 0 K, with the film strained to the substrate. Indices are on the axes of each space group's standard setting. Each crystal was relaxed beforehand in r²SCAN+rVV10 in VASP. The learned potential PET-MAD ranked its faces and endings, and with D3 chose the arrangement, and but for magnetic metals and some other magnets set the film's thinning and inner displacements and each slab's far face, which DFT holds as they are. r²SCAN+rVV10 in our DFT code (PAW, 480 eV, dipole correction) relaxed up to 6 Å on each side of the interface, and the same atoms of each slab alone, for up to three pairs of endings. The values are those of the pair with the highest work of separation less the cost of its two cuts, which is the potential's less what the bare slabs gain in DFT. Band edges are those of the unstrained bulk crystals in HSE06, plus any spin–orbit shift from r²SCAN in VASP, lined up by the atoms' potentials in each slab's middle, and followed to the interface along any field there.", "check_against_measurements": {"summary": "The barriers were compared with published measurements on 249 pairs, whatever face was measured and with a pair's two barriers related by its measured gap, and were 0.45 eV off for electrons and 0.53 for holes (root mean square), with the largest misses on wide gaps. Their differences between two substrates under one metal beat predicting none, though for electrons only narrowly without the gaps of over 5 eV, but those between two metals on one substrate didn't: they were 0.44 eV off against 0.38, though 70% of those measured at 0.2 eV or more had the right sign. The works were compared with those of 62 pairs, mostly from liquid drops on ceramics or glass and then raised by 28% (the median by which the solid metals' calculated surface energies exceed their liquids' measured surface tensions), and were 0.76 J/m² too high on average, most of all on nitrides, SiC and diamond, and their differences were worse than predicting none (1.04 against 0.54 J/m²). The dipole is unchecked. Where two metals' barriers were calculated to differ by 0.65 eV or more, the measured difference was typically a third of that, so a ranking of metals is the calculation's, and may not hold in real contacts. The 25 electron barriers that were calculated at 0.6 eV or less, with 1.5 eV or more for holes, were 0.5 eV too low on average. About a fifth of the library was added after this comparison: most of its magnets, ordered alloys and semimetals, every crystal of over 24 atoms, and those with Pr, Nd or a noble gas. Eleven electron barriers with those metals, seven of them Cr's, were then 0.77 eV off, or 0.43 without Cr on BN, which was 2.2 eV too low. Three more were stopped unfinished.", "properties": {"electron barrier": {"bar": "missed, with an error in a change of substrate of 0.63 eV, against a bar of 0.40 and 1.31 for predicting no change", "least_change_taken_as_resolved": "0.65 eV"}, "hole barrier": {"bar": "missed, with an error in a change of substrate of 0.80 eV, against a bar of 0.40 and 1.71 for predicting no change", "least_change_taken_as_resolved": "0.8 eV"}}, "failed": {"a barrier's change between two metals on one substrate": "an error of 0.44 eV, against a bar of 0.40 and 0.38 for predicting no change", "work of separation": "an error in a change of 1.04 J/m², against a bar of 0.45 and 0.54 for predicting no change"}}, "known_limit": "Against measurements of liquid metals on crystals with a gap, this method's works of separation did worse than predicting no change. They are those of ideal, clean faces, and can be many times the measured ones, above all on diamond, SiC and nitrides.", "warnings": ["Nothing tests how far the two crystals would react in time, or whether this interface could be grown. Other faces, endings or oxygen contents can give very different values."], "caution": "Some of these results are doubtful; see the notes after them.", "substrate": {"formula": "Te2O5", "space_group": "P2_1", "lattice_lengths_A": [5.371, 4.681, 7.903], "face": "(001)", "cells_in_the_ending": 1, "outer_planes_before_relaxing": "O, Te at 0.8 Å, O₂ at 2.1 Å, O₂ at 3.0 Å (the cut goes through a plane of O₂, and leaves it partly filled, with O)", "on_the_relaxed_bare_face": "each element's outermost atom lies at a depth of 0.0 Å for O and 0.8 Å for Te", "hse06_gap_eV": 3.33, "r2scan_rvv10_gap_without_spin_orbit_coupling_eV": 2.56, "spin_orbit_coupling_included": true, "bare_ionisation_energy_eV": 8.28, "bare_electron_affinity_eV": 4.94}, "film": {"formula": "PdHg", "space_group": "P4/mmm", "lattice_lengths_A": [3.03, 3.03, 3.791], "face": "(110)", "cells_in_the_ending": 1, "outer_planes_before_relaxing": "PdHg, PdHg at 2.1 Å", "on_the_relaxed_bare_face": "each element's outermost atom lies at a depth of 0.0 Å for Hg and 0.3 Å for Pd", "note": "The lattice lengths are the unstrained crystal's, and the bare levels the strained film's.", "bare_work_function_eV": 4.54}, "fit": "6 cells of PdHg(110) on 4 of Te₂O₅(001), with [2-21] along [010], in 100.6 Å² and 240 atoms; the film is strained by +3.3% and −0.1% in the plane and −2.1% along its normal", "values": {"electron_barrier_eV": 0.25, "hole_barrier_eV": 3.08, "work_of_separation_J_per_m2": 0.51, "shortest_distance_across_A": 2.28, "interface_dipole_eV": -0.65}, "standard_errors": {"electron_barrier_eV": 0.2, "hole_barrier_eV": 0.2, "interface_dipole_eV": 0.2}, "definitions": {"electron_barrier_eV": "The substrate's conduction edge less the Fermi level.", "hole_barrier_eV": "The Fermi level less the substrate's valence edge.", "work_of_separation_J_per_m2": "The energy to part the interface into two relaxed slabs, with the film still strained.", "shortest_distance_across_A": "The shortest distance between an atom of the substrate and one of the film.", "interface_dipole_eV": "How far joining raises the film's levels against the substrate's, from where a common vacuum level puts them.", "standard_errors": "Rough allowances for tied endings, a field in a slab, charge in r²SCAN's bands or a semimetal's gap on the k-mesh. They aren't statistical, and leave out the method's own error."}, "search": ["the learned potential PET-MAD, with D3's dispersion, relaxed 32 placings, and has a work of separation of 0.68 J/m² for this one", "Te₂O₅ ends, before relaxing and in one cell of its face, in O, Te at 0.8 Å, O₂ at 2.1 Å, O₂ at 3.0 Å (the cut goes through a plane of O₂, and leaves it partly filled, with O)", "PdHg ends, before relaxing and in one cell of its face, in PdHg, PdHg at 2.1 Å", "PdHg's (110) is (100) on the fcc-like axes that are often used for it"], "other_endings": [], "bonding": "shortest distance across 2.28 Å (Pd–O, the film's atom first); contacts within 1.17 times their covalent radii and 0.7 Å of both atoms' shortest: Pd–O 3.0 per nm² at 2.28–2.39 Å, Hg–Te 1.0 per nm² at 3.12 Å", "structure": {"cell_A": [[-9.362, 0.0, 0.0], [-4.681, -10.741, 0.0], [0.0, 0.0, 50.4]], "symbols": "O Te O O O O Te Te O O O O Te O O Te O O O O Te Te O O O O Te O O Te O O O O Te Te O O O O Te O O Te O O O O Te Te O O O O Te O O Te O O O O Te Te O O O O Te O O Te O O O O Te Te O O O O Te O O Te O O O O Te Te O O O O Te O O Te O O O O Te Te O O O O Te O O Te O O O O Te Te O O O O Te O O Te O O O O Te Te O O O O Te O O Te O O O O Te Te O O O O Te O O Te O O O O Te Te O O O O Te O Pd Hg Pd Hg Pd Hg Pd Hg Pd Hg Pd Hg Pd Hg Pd Hg Pd Hg Pd Hg Pd Hg Pd Hg Pd Hg Pd Hg Pd Hg Pd Hg Pd Hg Pd Hg Pd Hg Pd Hg Pd Hg Pd Hg Pd Hg Pd Hg Pd Hg Pd Hg Pd Hg Pd Hg Pd Hg Pd Hg Pd Hg Pd Hg Pd Hg Pd Hg Pd Hg Pd Hg", "substrate_atoms": 168, "positions_from_the_learned_potential_A": [[-7.6, -4.53, 7.35], [-9.09, -4.07, 8.24], [-8.41, -2.69, 9.47], [-8.94, -0.07, 9.62], [-6.36, -4.13, 10.44], [-6.29, -1.46, 10.47], [-7.53, -2.75, 11.15], [-5.21, -0.09, 11.3], [-8.63, -1.39, 11.97], [-8.69, -4.07, 11.99], [-6.57, -2.83, 12.81], [-6.04, -0.13, 12.99], [-7.01, -4.12, 14.17], [-5.37, -3.81, 15.01], [-7.71, -2.4, 15.1], [-9.35, -2.08, 15.94], [-8.38, -0.7, 17.12], [-8.92, -3.36, 17.3], [-6.3, -2.07, 18.1], [-6.31, -4.75, 18.14], [-7.53, -0.71, 18.77], [-5.19, -3.43, 18.97], [-8.65, -4.75, 19.6], [-8.64, -2.06, 19.63], [-6.58, -0.78, 20.44], [-6.04, -3.43, 20.62], [-7.01, -2.05, 21.8], [-5.37, -1.74, 22.63], [-7.71, -0.33, 22.73], [-9.35, -0.02, 23.57], [-8.4, -4.0, 24.82], [-8.92, -1.31, 24.95], [-6.42, -0.14, 25.89], [-6.2, -2.82, 25.87], [-7.55, -4.03, 26.48], [-5.15, -1.39, 26.64], [-8.57, -2.61, 27.31], [-8.77, -5.32, 27.36], [-6.7, -4.14, 28.25], [-5.95, -1.55, 28.37], [-7.16, -5.63, 29.38], [-5.87, -5.19, 30.64], [-2.92, -4.53, 7.35], [-4.41, -4.07, 8.24], [-3.73, -2.69, 9.47], [-4.26, -0.07, 9.62], [-11.04, -4.13, 10.44], [-1.61, -1.46, 10.47], [-2.85, -2.75, 11.15], [-0.53, -0.09, 11.3], [-3.95, -1.39, 11.97], [-4.0, -4.07, 11.99], [-1.89, -2.83, 12.81], [-1.36, -0.13, 12.99], [-2.33, -4.12, 14.17], [-10.05, -3.81, 15.01], [-3.03, -2.4, 15.1], [-4.67, -2.08, 15.94], [-3.7, -0.7, 17.12], [-4.24, -3.36, 17.3], [-1.62, -2.07, 18.1], [-10.99, -4.75, 18.14], [-2.85, -0.71, 18.77], [-9.87, -3.43, 18.97], [-3.97, -4.75, 19.6], [-3.96, -2.06, 19.63], [-1.9, -0.78, 20.44], [-10.72, -3.43, 20.62], [-2.33, -2.05, 21.8], [-10.05, -1.74, 22.63], [-3.03, -0.33, 22.73], [-4.67, -0.02, 23.57], [-3.73, -4.0, 24.82], [-4.23, -1.29, 24.96], [-1.75, -0.13, 25.8], [-1.55, -2.86, 25.84], [-2.9, -4.08, 26.48], [-9.9, -1.42, 26.59], [-3.85, -2.62, 27.31], [-4.1, -5.34, 27.38], [-1.96, -4.13, 28.2], [-1.39, -1.48, 28.34], [-11.64, -5.52, 29.48], [-10.24, -4.83, 30.5], [-7.6, -9.9, 7.35], [-9.09, -9.44, 8.24], [-8.41, -8.06, 9.47], [-8.94, -5.44, 9.62], [-6.36, -9.5, 10.44], [-6.29, -6.83, 10.47], [-7.53, -8.12, 11.15], [-5.21, -5.46, 11.3], [-8.63, -6.76, 11.97], [-8.69, -9.45, 11.99], [-6.57, -8.2, 12.81], [-6.04, -5.5, 12.99], [-7.01, -9.49, 14.17], [-5.37, -9.18, 15.01], [-7.71, -7.77, 15.1], [-9.35, -7.46, 15.94], [-8.38, -6.07, 17.12], [-8.92, -8.73, 17.3], [-6.3, -7.45, 18.1], [-6.31, -10.12, 18.14], [-7.53, -6.08, 18.77], [-5.19, -8.8, 18.97], [-8.65, -10.12, 19.6], [-8.64, -7.43, 19.63], [-6.58, -6.15, 20.44], [-6.04, -8.8, 20.62], [-7.01, -7.42, 21.8], [-5.37, -7.11, 22.63], [-7.71, -5.7, 22.73], [-9.35, -5.39, 23.57], [-8.43, -9.36, 24.82], [-8.94, -6.66, 24.97], [-6.42, -5.49, 25.84], [-6.24, -8.18, 25.82], [-7.56, -9.42, 26.47], [-5.19, -6.77, 26.62], [-8.54, -7.97, 27.34], [-8.73, -10.69, 27.39], [-6.53, -9.42, 28.14], [-6.04, -6.84, 28.37], [-1.89, -0.01, 29.5], [-4.94, -10.28, 30.23], [-12.28, -9.9, 7.35], [-4.41, -9.44, 8.24], [-3.73, -8.06, 9.47], [-4.26, -5.44, 9.62], [-11.04, -9.5, 10.44], [-10.97, -6.83, 10.47], [-12.21, -8.12, 11.15], [-9.89, -5.46, 11.3], [-3.95, -6.76, 11.97], [-13.37, -9.45, 11.99], [-11.25, -8.2, 12.81], [-10.72, -5.5, 12.99], [-11.69, -9.49, 14.17], [-10.05, -9.18, 15.01], [-12.39, -7.77, 15.1], [-4.67, -7.46, 15.94], [-3.7, -6.07, 17.12], [-4.24, -8.73, 17.3], [-10.98, -7.45, 18.1], [-10.99, -10.12, 18.14], [-2.85, -6.08, 18.77], [-9.87, -8.8, 18.97], [-13.33, -10.12, 19.6], [-3.96, -7.43, 19.63], [-11.26, -6.15, 20.44], [-10.72, -8.8, 20.62], [-11.69, -7.42, 21.8], [-10.05, -7.11, 22.63], [-3.03, -5.7, 22.73], [-4.67, -5.39, 23.57], [-13.08, -9.39, 24.87], [-4.23, -6.66, 24.97], [-11.12, -5.53, 25.85], [-10.89, -8.23, 25.96], [-12.26, -9.44, 26.54], [-9.87, -6.77, 26.65], [-3.9, -7.99, 27.35], [-8.81, -0.0, 27.36], [-11.45, -9.62, 28.35], [-10.69, -6.85, 28.43], [-7.2, -0.48, 29.37], [-5.96, -0.08, 30.71], [-6.6, -9.56, 42.7], [-0.75, -1.5, 43.05], [-4.65, -10.45, 40.77], [-2.7, -0.61, 40.75], [-6.6, -9.56, 38.68], [-0.75, -1.5, 38.68], [-4.66, -10.46, 36.59], [-2.71, -0.61, 36.59], [-6.59, -9.58, 34.54], [-0.74, -1.52, 34.51], [-4.68, -10.5, 32.49], [-2.78, -0.66, 32.41], [-3.48, -2.4, 42.7], [-2.31, -5.08, 43.05], [-1.53, -3.29, 40.77], [-4.26, -4.19, 40.75], [-3.48, -2.4, 38.68], [-2.31, -5.08, 38.68], [-1.53, -3.28, 36.59], [-4.26, -4.19, 36.6], [-3.51, -2.41, 34.53], [-2.29, -5.05, 34.52], [-1.55, -3.27, 32.5], [-4.21, -4.08, 32.25], [-7.38, -0.61, 42.7], [-6.21, -3.29, 43.05], [-5.43, -1.5, 40.77], [-8.16, -2.4, 40.75], [-7.38, -0.61, 38.68], [-6.21, -3.29, 38.68], [-5.44, -1.49, 36.59], [-8.16, -2.39, 36.59], [-7.41, -0.57, 34.47], [-6.22, -3.26, 34.51], [-5.47, -1.54, 32.51], [-8.21, -2.44, 32.26], [-5.04, -5.98, 42.7], [-3.87, -8.66, 43.05], [-3.09, -6.87, 40.77], [-5.82, -7.77, 40.75], [-5.04, -5.98, 38.68], [-3.87, -8.66, 38.68], [-3.09, -6.88, 36.58], [-5.81, -7.76, 36.59], [-5.02, -5.95, 34.5], [-3.89, -8.68, 34.48], [-3.13, -6.74, 32.53], [-5.79, -7.8, 32.27], [-8.94, -4.19, 42.7], [-7.77, -6.87, 43.05], [-6.99, -5.08, 40.77], [-9.72, -5.98, 40.75], [-8.94, -4.19, 38.68], [-7.77, -6.87, 38.68], [-6.98, -5.07, 36.6], [-9.72, -5.98, 36.6], [-8.93, -4.21, 34.51], [-7.73, -6.86, 34.55], [-7.04, -5.03, 32.57], [-9.63, -6.14, 32.35], [-10.5, -7.77, 42.7], [-9.33, -10.45, 43.05], [-8.55, -8.66, 40.77], [-11.28, -9.56, 40.75], [-10.5, -7.77, 38.68], [-9.33, -10.45, 38.68], [-8.55, -8.67, 36.59], [-11.3, -9.55, 36.59], [-10.51, -7.76, 34.52], [-9.4, -10.45, 34.5], [-8.44, -8.69, 32.6], [-11.3, -9.21, 32.24]], "relaxed_positions_A": [[-7.6, -4.53, 7.35], [-9.09, -4.07, 8.24], [-8.41, -2.69, 9.47], [-8.94, -0.07, 9.62], [-6.36, -4.13, 10.44], [-6.29, -1.46, 10.47], [-7.53, -2.75, 11.15], [-5.21, -0.09, 11.3], [-8.63, -1.39, 11.97], [-8.69, -4.07, 11.99], [-6.57, -2.83, 12.81], [-6.04, -0.13, 12.99], [-7.01, -4.12, 14.17], [-5.37, -3.81, 15.01], [-7.71, -2.4, 15.1], [-9.35, -2.08, 15.94], [-8.38, -0.7, 17.12], [-8.92, -3.36, 17.3], [-6.3, -2.07, 18.1], [-6.31, -4.75, 18.14], [-7.53, -0.71, 18.77], [-5.19, -3.43, 18.97], [-8.65, -4.75, 19.6], [-8.64, -2.06, 19.63], [-6.58, -0.78, 20.44], [-6.04, -3.43, 20.62], [-7.01, -2.05, 21.8], [-5.37, -1.74, 22.63], [-7.71, -0.33, 22.73], [-9.35, -0.02, 23.57], [-8.41, -4.02, 24.78], [-8.94, -1.32, 24.92], [-6.37, -0.09, 25.84], [-6.28, -2.76, 25.82], [-7.55, -4.04, 26.46], [-5.17, -1.4, 26.6], [-8.65, -2.68, 27.27], [-8.73, -5.37, 27.3], [-6.71, -4.13, 28.22], [-6.03, -1.55, 28.3], [-7.13, -5.6, 29.38], [-5.82, -5.15, 30.59], [-2.92, -4.53, 7.35], [-4.41, -4.07, 8.24], [-3.73, -2.69, 9.47], [-4.26, -0.07, 9.62], [-11.04, -4.13, 10.44], [-1.61, -1.46, 10.47], [-2.85, -2.75, 11.15], [-0.53, -0.09, 11.3], [-3.95, -1.39, 11.97], [-4.0, -4.07, 11.99], [-1.89, -2.83, 12.81], [-1.36, -0.13, 12.99], [-2.33, -4.12, 14.17], [-10.05, -3.81, 15.01], [-3.03, -2.4, 15.1], [-4.67, -2.08, 15.94], [-3.7, -0.7, 17.12], [-4.24, -3.36, 17.3], [-1.62, -2.07, 18.1], [-10.99, -4.75, 18.14], [-2.85, -0.71, 18.77], [-9.87, -3.43, 18.97], [-3.97, -4.75, 19.6], [-3.96, -2.06, 19.63], [-1.9, -0.78, 20.44], [-10.72, -3.43, 20.62], [-2.33, -2.05, 21.8], [-10.05, -1.74, 22.63], [-3.03, -0.33, 22.73], [-4.67, -0.02, 23.57], [-3.74, -4.02, 24.78], [-4.24, -1.3, 24.93], [-1.7, -0.08, 25.77], [-1.64, -2.79, 25.79], [-2.9, -4.07, 26.45], [-9.91, -1.42, 26.57], [-3.95, -2.69, 27.27], [-4.05, -5.39, 27.32], [-1.98, -4.09, 28.16], [-1.42, -1.46, 28.29], [-11.61, -5.46, 29.49], [-10.18, -4.79, 30.43], [-7.6, -9.9, 7.35], [-9.09, -9.44, 8.24], [-8.41, -8.06, 9.47], [-8.94, -5.44, 9.62], [-6.36, -9.5, 10.44], [-6.29, -6.83, 10.47], [-7.53, -8.12, 11.15], [-5.21, -5.46, 11.3], [-8.63, -6.76, 11.97], [-8.69, -9.45, 11.99], [-6.57, -8.2, 12.81], [-6.04, -5.5, 12.99], [-7.01, -9.49, 14.17], [-5.37, -9.18, 15.01], [-7.71, -7.77, 15.1], [-9.35, -7.46, 15.94], [-8.38, -6.07, 17.12], [-8.92, -8.73, 17.3], [-6.3, -7.45, 18.1], [-6.31, -10.12, 18.14], [-7.53, -6.08, 18.77], [-5.19, -8.8, 18.97], [-8.65, -10.12, 19.6], [-8.64, -7.43, 19.63], [-6.58, -6.15, 20.44], [-6.04, -8.8, 20.62], [-7.01, -7.42, 21.8], [-5.37, -7.11, 22.63], [-7.71, -5.7, 22.73], [-9.35, -5.39, 23.57], [-8.43, -9.39, 24.79], [-8.96, -6.68, 24.94], [-6.37, -5.44, 25.81], [-6.32, -8.12, 25.79], [-7.57, -9.43, 26.46], [-5.21, -6.78, 26.6], [-8.63, -8.05, 27.3], [-8.7, -10.75, 27.34], [-6.56, -9.43, 28.13], [-6.07, -6.82, 28.32], [-1.96, -0.04, 29.48], [-5.02, -10.34, 30.21], [-12.28, -9.9, 7.35], [-4.41, -9.44, 8.24], [-3.73, -8.06, 9.47], [-4.26, -5.44, 9.62], [-11.04, -9.5, 10.44], [-10.97, -6.83, 10.47], [-12.21, -8.12, 11.15], [-9.89, -5.46, 11.3], [-3.95, -6.76, 11.97], [-13.37, -9.45, 11.99], [-11.25, -8.2, 12.81], [-10.72, -5.5, 12.99], [-11.69, -9.49, 14.17], [-10.05, -9.18, 15.01], [-12.39, -7.77, 15.1], [-4.67, -7.46, 15.94], [-3.7, -6.07, 17.12], [-4.24, -8.73, 17.3], [-10.98, -7.45, 18.1], [-10.99, -10.12, 18.14], [-2.85, -6.08, 18.77], [-9.87, -8.8, 18.97], [-13.33, -10.12, 19.6], [-3.96, -7.43, 19.63], [-11.26, -6.15, 20.44], [-10.72, -8.8, 20.62], [-11.69, -7.42, 21.8], [-10.05, -7.11, 22.63], [-3.03, -5.7, 22.73], [-4.67, -5.39, 23.57], [-13.09, -9.42, 24.83], [-4.25, -6.67, 24.94], [-11.07, -5.47, 25.8], [-10.99, -8.17, 25.9], [-12.26, -9.45, 26.52], [-9.89, -6.77, 26.63], [-3.98, -8.06, 27.31], [-8.76, -0.05, 27.31], [-11.41, -9.59, 28.31], [-10.73, -6.8, 28.39], [-7.09, -0.4, 29.41], [-5.72, -0.08, 30.61], [-6.59, -9.54, 42.67], [-0.74, -1.49, 43.02], [-4.64, -10.43, 40.74], [-2.69, -0.59, 40.72], [-6.59, -9.54, 38.65], [-0.74, -1.48, 38.65], [-4.64, -10.45, 36.56], [-2.7, -0.6, 36.57], [-6.58, -9.56, 34.54], [-0.72, -1.49, 34.49], [-4.64, -10.47, 32.45], [-2.76, -0.62, 32.43], [-3.47, -2.38, 42.67], [-2.3, -5.07, 43.02], [-1.52, -3.27, 40.74], [-4.25, -4.17, 40.72], [-3.47, -2.38, 38.65], [-2.3, -5.07, 38.65], [-1.51, -3.27, 36.56], [-4.25, -4.17, 36.58], [-3.49, -2.39, 34.52], [-2.27, -5.04, 34.51], [-1.54, -3.23, 32.52], [-4.17, -4.1, 32.27], [-7.37, -0.59, 42.67], [-6.2, -3.28, 43.02], [-5.42, -1.48, 40.74], [-8.15, -2.38, 40.72], [-7.37, -0.59, 38.65], [-6.2, -3.27, 38.65], [-5.44, -1.48, 36.56], [-8.15, -2.38, 36.56], [-7.4, -0.55, 34.46], [-6.2, -3.25, 34.49], [-5.44, -1.54, 32.49], [-8.18, -2.41, 32.26], [-5.03, -5.96, 42.67], [-3.86, -8.65, 43.02], [-3.08, -6.85, 40.74], [-5.81, -7.75, 40.72], [-5.03, -5.96, 38.65], [-3.86, -8.65, 38.65], [-3.08, -6.86, 36.55], [-5.8, -7.75, 36.58], [-5.0, -5.93, 34.49], [-3.89, -8.66, 34.48], [-3.09, -6.78, 32.56], [-5.78, -7.76, 32.28], [-8.93, -4.17, 42.67], [-7.76, -6.86, 43.02], [-6.98, -5.06, 40.74], [-9.71, -5.96, 40.72], [-8.93, -4.17, 38.65], [-7.76, -6.86, 38.65], [-6.97, -5.04, 36.56], [-9.71, -5.95, 36.58], [-8.92, -4.18, 34.48], [-7.72, -6.84, 34.55], [-7.05, -5.04, 32.55], [-9.64, -6.13, 32.35], [-10.49, -7.75, 42.67], [-9.32, -10.44, 43.02], [-8.54, -8.64, 40.74], [-11.27, -9.54, 40.72], [-10.49, -7.75, 38.65], [-9.32, -10.44, 38.65], [-8.54, -8.65, 36.56], [-11.28, -9.54, 36.57], [-10.5, -7.75, 34.52], [-9.39, -10.44, 34.49], [-8.45, -8.65, 32.62], [-11.28, -9.26, 32.26]], "largest_force_eV_per_A": 0.041}, "notes_on_the_results": {"warnings": ["Te₂O₅'s bare levels, and so the dipole, are those of its partly filled plane, and may be far from a real surface's. So may the line-up, where the crystals hardly bond.", "The Fermi level has reached r²SCAN's own conduction band, whose carriers hold it back, so the barriers are less sure. The edges are read just behind the relaxed atoms."]}, "run_times": ["structure search with the learned potential PET-MAD and D3 (240 atoms): 795 s on 16 vCPUs (AMD EPYC).", "r²SCAN+rVV10 potentials and edges of a bulk crystal in our DFT code (14 atoms): 13 s on 16 vCPUs (AMD EPYC).", "HSE06 band edges of a bulk crystal in our DFT code (14 atoms): 17 s on 16 vCPUs (AMD EPYC).", "r²SCAN+rVV10 relaxation of a slab in our DFT code, 3 runs (72 to 240 atoms): 154 to 1,693 s each on 16 vCPUs (AMD EPYC, Intel Xeon).", "r²SCAN+rVV10 single point of a slab in our DFT code (240 atoms): 790 s on 60 vCPUs (Intel Xeon).", "r²SCAN+rVV10 single point of a slab in our DFT code, 2 runs (72 to 168 atoms): 299 to 370 s each on 16 vCPUs (AMD EPYC, Intel Xeon)."]}